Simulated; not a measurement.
{"formula": "Rb2TiAt6", "space_group": "Fm-3m", "property": "Bader charges", "method": {"name": "r²SCAN+rVV10, with Bader's analysis of the density", "program": "our DFT code", "known_error": "In our tests on over 100 crystals, our DFT code's and VASP's mean charges of an element differed by 0.01 e in the median, and by about 0.3 e at most, in perchlorates, where our DFT code's match a calculation with all the electrons."}, "notes": ["A Bader charge is not an oxidation state: in a salt it's usually smaller, and in an alloy it also counts how the atoms share the space.", "Our own script averages the atoms' charges, and gives any maximum of the density on a bond between two like atoms of a non-metal or metalloid to those atoms.", "The values leave out spin–orbit coupling.", "The remaining notes are on the crystal's structure and ground state.", "Nearly all the compounds of At from which the hull is built are copies of like elements' compounds, so a missing competing phase is likelier than usual.", "Spin–orbit coupling, left out unless a result names it, is strong in At. In our r²SCAN tests it raised four astatides' formation energies by 0.2 eV per At atom, lowered KAtF₄'s by as much, and narrowed the astatides' gaps by up to 0.9 eV.", "The ground state's two gaps alone don't show whether spin–orbit coupling has inverted the bands.", "With spin–orbit coupling a gap in r²SCAN+rVV10 is usually too narrow, unless the bands are inverted, so it needn't be nearer the real one than the gap without."], "caution": "The crystal's structure or ground state is in some doubt; see the notes after the results.", "structure": {"cell": {"a": 11.584}, "sites": [["Rb", "8c", 0.25, 0.25, 0.25], ["Ti", "4a", 0, 0, 0], ["At", "24e", 0.2464, 0, 0]], "relaxed_in": "r²SCAN+rVV10", "starting_structure": "a guess, made by putting other elements into another crystal's structure, with its cell estimated from like compounds, by learned potentials and a fit to DFT's volumes"}, "values": {"mean_charges_e": {"Rb": 0.85, "Ti": 1.62, "At": -0.55}, "mean_basin_volumes_Å3": {"Rb": 31.5, "Ti": 11.3, "At": 52.4}}, "ground_state": {"method": "r²SCAN+rVV10", "program": "our DFT code", "energy_above_hull_meV_per_atom": 0, "magnetic_order": "none"}, "notes_on_the_results": {"notes": ["The remaining notes are on the crystal's structure and ground state.", "At its size, the gap in r²SCAN+rVV10 is typically 20 to 40% too narrow, by our tests, and can be under half the real one."]}, "run_times": {"this_property": ["Our DFT code, r²SCAN+rVV10 single point with Bader charges (9 atoms, 5×5×5 k-mesh): 43 s on 4 vCPUs (Intel Xeon)."]}}